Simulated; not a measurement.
{"formula": "Mn11Si5", "space_group": "Pm-3m", "property": "orbital make-up of the electronic states", "method": {"name": "r²SCAN, with Löwdin's projections of the states", "program": "our DFT code", "known_error": "In our tests on 61 crystals, our DFT code and VASP agreed within 0.05 eV on a centre and 1 point on a share nine times in ten, but another choice of orbitals often changes a share by 10 to 60% of itself, and typically moves a centre by 0.1 eV, or by 0.3 for an early metal's d and 0.7 for a metal's p."}, "notes": ["Our DFT code projects the states on free atoms' orbitals, made orthogonal by Löwdin's method, and our own script averages over energy, so counts and shares are approximate.", "A shell's centre is the mean energy of the middle 80% of its filled states, over all its element's atoms, and its marks are the means around their 10% and 90% points. Its count includes its share of the bonds, so a formally empty shell has one too.", "Energies are from the Fermi level, and states are counted down to −12 eV, or −17 for Si 3p. A shell may have gaps between its marks, so its centre is a mean and needn't be a level. Weight in a distant band can pull a mark far out, and the centre too.", "Densities of states are of both spins, and are converged to about 5%, except beside narrow peaks and in dips. Those at the Fermi level are averaged over about 0.1 eV, so beside a steep edge they take in its tail.", "The rest of the states lies in shells that aren't named, such as most elements' outer s, or in no orbital, as between the atoms. Most metals' empty p shells aren't projected on, so their neighbours' counts and shares take in part of that weight.", "The remaining notes are on the crystal's structure and ground state.", "r²SCAN can give a metal moments that are too large, or that the real one lacks, and can choose the wrong order.", "r²SCAN's large moments on Mn made several metals' volumes over 5% too large in our tests."], "values": {"filled_shells": {"Mn 3d": {"electrons_per_atom": 6.0, "centre_eV": -2.42, "lower_mark_eV": -5.0, "upper_mark_eV": -0.7}, "Si 3p": {"electrons_per_atom": 3.0, "centre_eV": -4.79, "lower_mark_eV": -7.7, "upper_mark_eV": -1.8}}, "states_at_the_fermi_level_per_eV_per_atom": 0.54, "mean_states_per_eV_per_atom_in_ranges_from_the_fermi_level": {"−1.5 to 0 eV": 0.92, "−0.3 to 0 eV": 0.61, "0 to 0.3 eV": 0.48, "0 to 1.5 eV": 0.92}, "shares_at_the_fermi_level_percent": {"Mn 3d": 90, "Si 3p": 3, "the rest": 7}, "states_at_the_fermi_level_per_eV_per_atom_of_its_element": {"Mn 3d": 0.7, "Si 3p": 0.046}}, "structure": {"cell": {"a": 5.622}, "sites": [["Mn", "3c", 0, 0.5, 0.5], ["Mn", "8g", 0.2461, 0.2461, 0.2461], ["Si", "1a", 0, 0, 0], ["Si", "1b", 0.5, 0.5, 0.5], ["Si", "3d", 0.5, 0, 0]], "relaxed_in": "r²SCAN", "starting_structure": "a guess, made by putting other elements into another crystal's structure, and relaxing or resizing it with learned potentials"}, "ground_state": {"method": "r²SCAN", "program": "our DFT code", "energy_above_hull_meV_per_atom": 129, "magnetic_order": "ferrimagnetic"}, "notes_on_the_results": {"notes": ["Within 1.5 eV of the Fermi level the density of states, per eV and atom and averaged over about 0.1 eV, is highest (1.91) at +1.30 eV. Within 1.5 eV of the Fermi level it is lowest (0.47) at +0.30 eV."]}, "run_times": {"this_property": ["Our DFT code, r²SCAN single point with density of states (16 atoms, 7×7×7 k-mesh, 12×12×12 k-mesh for the density of states, spin-polarised): 23 s on 16 vCPUs (AMD EPYC)."]}}